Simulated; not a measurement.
{"series": "Local modes of B on a site of Si paired with another defect, in silicon", "what_changes": "the partner, with the pair's charge", "about": "These values are gathered from the members' own records, and the series may have further members that aren't given here. A pair of members is compared in the methods that have both. The methods disagree on it if two put it in opposite orders, each by more than any stated margin, and it's otherwise too close to tell if one is within that margin. Signs are counted likewise. A percentage is null where the mean size is within the margin. Agreement between methods doesn't show that they're right.", "quantities": [{"quantity": "the harmonic wavenumber of the highest local vibrational mode of the defect's light atoms and their neighbours, in cm⁻¹", "methods_and_checks": ["Plane-wave PAW DFT in VASP, by finite displacements, in cells of 64 to 224 sites. Each method relaxes the defect itself, on one fixed lattice. A mode counts as local only outside the host's phonon bands, so a defect with none may still vibrate faster than one whose mode lies in a gap between them. Another method's value is for the mode that is highest in r²SCAN, though it may not be that method's own highest. It's r²SCAN's value times their ratio, which may be from a smaller cell or fewer k-points. A small v is a vacancy. For modes of heavier atoms, r²SCAN passed a check against 45 measured lines in semiconductors, with none in an oxide. It found no mode for one. Its harmonic values of the rest were 2.0% off on average and 9% at worst, and its changes between defects in one host were 8% off, with the right sign in 269 of the 270 that were over 3%. HSE06 was about 2% off, and PBEsol and RPBE 3 to 4% too low."], "members": [{"member": "B_Si–v_Si(+1)", "note": "In r²SCAN it lies 33% above the host's phonon bands. The light atom with the largest share is B (78%), which is nearest to Si at 2.04 Å and Si at 2.04 Å.", "r²SCAN": 692.0, "HSE06": 701.0, "PBEsol": 695.0, "RPBE": 694.0}, {"member": "B_Si–v_Si(-1)", "note": "In r²SCAN it lies 34% above the host's phonon bands. The light atom with the largest share is B (78%), which is nearest to Si at 2.03 Å and Si at 2.03 Å. Its spin is undecided.", "r²SCAN": 693.0, "HSE06": 703.0, "PBEsol": 690.0, "RPBE": 695.0}, {"member": "B_Si–v_Si(0)", "note": "In r²SCAN it lies 34% above the host's phonon bands. The light atom with the largest share is B (78%), which is nearest to Si at 2.03 Å and Si at 2.03 Å.", "r²SCAN": 695.0, "HSE06": 706.0, "PBEsol": 697.0, "RPBE": 701.0}, {"member": "B_Si–Li_i(0)", "note": "In r²SCAN it lies 25% above the host's phonon bands. The light atom with the largest share is B (83%), which is nearest to Si at 2.09 Å and Si at 2.14 Å.", "r²SCAN": 650.0, "HSE06": 658.0, "PBEsol": 647.0, "RPBE": 650.0}, {"member": "B_Si–C_i(+1)", "note": "In r²SCAN it lies 172% above the host's phonon bands. The light atom with the largest share is B (60%), which is nearest to C at 1.42 Å and Si at 1.91 Å. Its form may be metastable in r²SCAN.", "r²SCAN": 1411.0, "HSE06": 1424.0, "PBEsol": 1357.0, "RPBE": 1368.0}, {"member": "B_Si–C_i(0)", "note": "In r²SCAN it lies 124% above the host's phonon bands. The light atom with the largest share is B (50%), which is nearest to C at 1.47 Å and Si at 2.04 Å.", "r²SCAN": 1161.0, "HSE06": 1174.0, "PBEsol": 1148.0, "RPBE": 1144.0}, {"member": "B_Si–N_Si(-1)", "note": "In r²SCAN it lies 37% above the host's phonon bands. The light atom with the largest share is B (79%), which is nearest to Si at 2.01 Å and Si at 2.01 Å.", "r²SCAN": 710.0, "HSE06": 724.0, "PBEsol": 717.0, "RPBE": 718.0}, {"member": "B_Si–N_Si(0)", "note": "In r²SCAN it lies 34% above the host's phonon bands. The light atom with the largest share is B (78%), which is nearest to Si at 2.03 Å and Si at 2.03 Å.", "r²SCAN": 698.0, "HSE06": 704.0, "PBEsol": 703.0, "RPBE": 703.0}, {"member": "B_Si–F_i(0)", "note": "In r²SCAN it lies 31% above the host's phonon bands. The light atom with the largest share is B (79%), which is nearest to Si at 2.01 Å and Si at 2.08 Å.", "r²SCAN": 682.0, "HSE06": 694.0, "PBEsol": 687.0, "RPBE": 693.0}, {"member": "B_Si–Na_i(0)", "note": "In r²SCAN it lies 31% above the host's phonon bands. The light atom with the largest share is B (86%), which is nearest to Si at 2.07 Å and Si at 2.18 Å.", "r²SCAN": 681.0, "HSE06": 693.0, "PBEsol": 676.0, "RPBE": 683.0}, {"member": "Al_Si–B_Si(-1)", "note": "In r²SCAN it lies 24% above the host's phonon bands. The light atom with the largest share is B (79%), which is nearest to Si at 2.04 Å and Si at 2.05 Å. A small gap between its levels may soften it.", "r²SCAN": 643.0, "HSE06": 660.0, "PBEsol": 658.0, "RPBE": 657.0}, {"member": "B_Si–S_Si(+1)", "note": "In r²SCAN it lies 33% above the host's phonon bands. The light atom with the largest share is B (78%), which is nearest to Si at 2.04 Å and Si at 2.04 Å.", "r²SCAN": 690.0, "HSE06": 698.0, "PBEsol": 688.0, "RPBE": 689.0}, {"member": "B_Si–S_Si(0)", "note": "In r²SCAN it lies 36% above the host's phonon bands. The light atom with the largest share is B (79%), which is nearest to Si at 2.01 Å and Si at 2.01 Å.", "r²SCAN": 705.0, "HSE06": 711.0, "PBEsol": 695.0, "RPBE": 702.0}, {"member": "B_Si–Cr_i(+1)", "note": "In r²SCAN it lies 26% above the host's phonon bands. The light atom with the largest share is B (88%), which is nearest to Si at 2.09 Å and Si at 2.15 Å. A small gap between its levels may soften it.", "r²SCAN": 652.0, "HSE06": 668.0, "PBEsol": 644.0, "RPBE": 653.0}, {"member": "B_Si–Cr_i(0)", "note": "In r²SCAN it lies 31% above the host's phonon bands. The light atom with the largest share is B (87%), which is nearest to Si at 2.07 Å and Si at 2.16 Å.", "r²SCAN": 680.0, "HSE06": 697.0, "PBEsol": 670.0, "RPBE": 678.0}, {"member": "B_Si–Mn_i(+1)", "note": "In r²SCAN it lies 26% above the host's phonon bands. The light atom with the largest share is B (88%), which is nearest to Si at 2.09 Å and Si at 2.17 Å.", "r²SCAN": 654.0, "HSE06": 674.0, "PBEsol": 639.0, "RPBE": 648.0}, {"member": "B_Si–Mn_i(0)", "note": "In r²SCAN it lies 26% above the host's phonon bands. The light atom with the largest share is B (87%), which is nearest to Si at 2.08 Å and Si at 2.13 Å.", "r²SCAN": 656.0, "HSE06": 671.0, "PBEsol": 649.0, "RPBE": 652.0}, {"member": "B_Si–Fe_i(+1)", "note": "In r²SCAN it lies 19% above the host's phonon bands. The light atom with the largest share is B (85%), which is nearest to Si at 2.10 Å and Si at 2.12 Å.", "r²SCAN": 617.0, "HSE06": 639.0, "PBEsol": 621.0, "RPBE": 621.0}, {"member": "B_Si–Fe_i(0)", "note": "In r²SCAN it lies 24% above the host's phonon bands. The light atom with the largest share is B (85%), which is nearest to Si at 2.08 Å and Si at 2.12 Å.", "r²SCAN": 646.0, "HSE06": 672.0, "PBEsol": 639.0, "RPBE": 643.0}, {"member": "B_Si–Co_i(0)", "note": "In r²SCAN it lies 25% above the host's phonon bands. The light atom with the largest share is B (87%), which is nearest to Si at 2.09 Å and Co at 2.13 Å.", "r²SCAN": 652.0, "HSE06": 641.0, "RPBE": 677.0}, {"member": "B_Si–Ni_i(-1)", "note": "In r²SCAN it lies 46% above the host's phonon bands. The light atom with the largest share is B (88%), which is nearest to Ni at 2.02 Å and Si at 2.03 Å.", "r²SCAN": 757.0, "HSE06": 763.0, "PBEsol": 739.0, "RPBE": 738.0}, {"member": "B_Si–Cu_i(0)", "note": "In r²SCAN it lies 35% above the host's phonon bands. The light atom with the largest share is B (88%), which is nearest to Si at 2.06 Å and Cu at 2.09 Å.", "r²SCAN": 701.0, "HSE06": 701.0, "PBEsol": 692.0, "RPBE": 689.0}, {"member": "B_Si–Zn_Si(-1)", "note": "In r²SCAN it lies 32% above the host's phonon bands. The light atom with the largest share is B (78%), which is nearest to Si at 2.03 Å and Si at 2.04 Å.", "r²SCAN": 684.0, "HSE06": 697.0, "RPBE": 686.0}, {"member": "B_Si–Ga_Si(0)", "note": "In r²SCAN it lies 25% above the host's phonon bands. The light atom with the largest share is B (79%), which is nearest to Si at 2.04 Å and Si at 2.05 Å. Its form may be metastable in r²SCAN. Its spin is undecided. Its structure changed much as it was relaxed. A small gap between its levels may soften it.", "r²SCAN": 647.0, "RPBE": 651.0}, {"member": "B_Si–Ge_Si(-1)", "note": "In r²SCAN it lies 21% above the host's phonon bands. The light atom with the largest share is B (80%), which is nearest to Si at 2.08 Å and Si at 2.08 Å.", "r²SCAN": 626.0, "HSE06": 641.0, "PBEsol": 635.0, "RPBE": 635.0}, {"member": "As_Si–B_Si(0)", "note": "In r²SCAN it lies 19% above the host's phonon bands. The light atom with the largest share is B (80%), which is nearest to Si at 2.09 Å and Si at 2.09 Å.", "r²SCAN": 620.0, "HSE06": 636.0, "PBEsol": 627.0, "RPBE": 627.0}, {"member": "B_Si–Se_Si(+1)", "note": "In r²SCAN it lies 28% above the host's phonon bands. The light atom with the largest share is B (79%), which is nearest to Si at 2.07 Å and Si at 2.07 Å.", "r²SCAN": 663.0}, {"member": "B_Si–In_Si(-1)", "note": "In r²SCAN it lies 27% above the host's phonon bands. The light atom with the largest share is B (79%), which is nearest to Si at 2.04 Å and Si at 2.04 Å.", "r²SCAN": 660.0, "HSE06": 673.0, "PBEsol": 663.0, "RPBE": 668.0}, {"member": "B_Si–In_Si(0)", "note": "In r²SCAN it lies 28% above the host's phonon bands. The light atom with the largest share is B (79%), which is nearest to Si at 2.03 Å and Si at 2.04 Å. Its form may be metastable in r²SCAN. Its spin is undecided. A small gap between its levels may soften it.", "r²SCAN": 666.0, "PBEsol": 670.0, "RPBE": 670.0}, {"member": "B_Si–Sn_Si(-1)", "note": "In r²SCAN it lies 25% above the host's phonon bands. The light atom with the largest share is B (80%), which is nearest to Si at 2.06 Å and Si at 2.06 Å.", "r²SCAN": 649.0, "HSE06": 657.0, "PBEsol": 653.0, "RPBE": 653.0}, {"member": "B_Si–Sb_Si(0)", "note": "In r²SCAN it lies 23% above the host's phonon bands. The light atom with the largest share is B (80%), which is nearest to Si at 2.08 Å and Si at 2.08 Å.", "r²SCAN": 637.0, "HSE06": 650.0, "PBEsol": 638.0, "RPBE": 639.0}, {"member": "B_Si–Te_Si(+1)", "note": "In r²SCAN it lies 23% above the host's phonon bands. The light atom with the largest share is B (79%), which is nearest to Si at 2.08 Å and Si at 2.08 Å.", "r²SCAN": 639.0, "HSE06": 648.0, "PBEsol": 635.0, "RPBE": 641.0}, {"member": "B_Si–Te_Si(0)", "note": "In r²SCAN it lies 25% above the host's phonon bands. The light atom with the largest share is B (79%), which is nearest to Si at 2.07 Å and Si at 2.07 Å. A small gap between its levels may soften it.", "r²SCAN": 651.0, "HSE06": 661.0, "PBEsol": 649.0, "RPBE": 654.0}, {"member": "B_Si–Pt_Si(+1)", "note": "In r²SCAN it lies 15% above the host's phonon bands. The light atom with the largest share is B (78%), which is nearest to Si at 2.08 Å and Si at 2.08 Å.", "r²SCAN": 599.0, "HSE06": 616.0, "PBEsol": 604.0, "RPBE": 608.0}, {"member": "B_Si–Pt_Si(-1)", "note": "In r²SCAN it lies 32% above the host's phonon bands. The light atom with the largest share is B (82%), which is nearest to Si at 2.01 Å and Si at 2.09 Å.", "r²SCAN": 688.0, "HSE06": 705.0, "PBEsol": 686.0, "RPBE": 687.0}, {"member": "B_Si–Pt_Si(0)", "note": "In r²SCAN it lies 18% above the host's phonon bands. The light atom with the largest share is B (77%), which is nearest to Si at 2.05 Å and Si at 2.08 Å.", "r²SCAN": 613.0, "HSE06": 633.0, "PBEsol": 620.0, "RPBE": 622.0}, {"member": "Au_Si–B_Si(+1)", "note": "In r²SCAN it lies 15% above the host's phonon bands. The light atom with the largest share is B (75%), which is nearest to Si at 2.06 Å and Si at 2.06 Å.", "r²SCAN": 597.0, "HSE06": 610.0, "PBEsol": 595.0, "RPBE": 606.0}, {"member": "Au_Si–B_Si(0)", "note": "In r²SCAN it lies 24% above the host's phonon bands. The light atom with the largest share is B (78%), which is nearest to Si at 2.05 Å and Si at 2.05 Å. Its spin is undecided. A small gap between its levels may soften it.", "r²SCAN": 643.0, "HSE06": 656.0, "PBEsol": 634.0, "RPBE": 641.0}, {"member": "B_Si–Bi_Si(0)", "note": "In r²SCAN it lies 25% above the host's phonon bands. The light atom with the largest share is B (79%), which is nearest to Si at 2.07 Å and Si at 2.07 Å.", "r²SCAN": 651.0, "HSE06": 663.0, "PBEsol": 649.0, "RPBE": 657.0}], "agreement": {"margin": 10.0, "all methods": {"on_each_member's_sign": {"agree": 38, "disagree": 0}, "on_each_pair's_order": {"agree": 516, "disagree": 15, "too_close_to_tell": 172}}, "RPBE against r²SCAN": {"on_each_member's_sign": {"agree": 38, "disagree": 0}, "on_each_pair's_order": {"agree": 547, "disagree": 0, "too_close_to_tell": 156}, "mean_difference": 1.18, "mean_absolute_difference_as_percent_of_the_mean_size": 1.0, "mean_absolute_difference_in_changes_between_members_as_percent_of_their_mean_size": 10.6}, "HSE06 against r²SCAN": {"on_each_member's_sign": {"agree": 36, "disagree": 0}, "on_each_pair's_order": {"agree": 484, "disagree": 0, "too_close_to_tell": 146}, "mean_difference": 12.2, "mean_absolute_difference_as_percent_of_the_mean_size": 1.8, "mean_absolute_difference_in_changes_between_members_as_percent_of_their_mean_size": 6.5}, "PBEsol against r²SCAN": {"on_each_member's_sign": {"agree": 35, "disagree": 0}, "on_each_pair's_order": {"agree": 467, "disagree": 1, "too_close_to_tell": 127}, "mean_difference": -2.97, "mean_absolute_difference_as_percent_of_the_mean_size": 1.1, "mean_absolute_difference_in_changes_between_members_as_percent_of_their_mean_size": 10.5}}}]}